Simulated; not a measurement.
{"series": "Competing phases: Ruddlesden–Popper Caₙ₊₁HfₙO₃ₙ₊₁, stress-free", "what_changes": "n", "about": "These values are gathered from the members' own records, and the series may have further members that aren't given here. A pair of members is compared in the methods that have both. The methods disagree on it if two put it in opposite orders, each by more than any stated margin, and it's otherwise too close to tell if one is within that margin. Signs are counted likewise. A percentage is null where the mean size is within the margin. Agreement between methods doesn't show that they're right.", "quantities": [{"quantity": "its energy over the compounds into which it could split, in meV per formula unit", "methods_and_checks": ["DFT in VASP at 0 K, in small ordered cells, from structures that the learned potential PET-MAD proposed. Each functional has its own relaxations, but for HSE06, which is on the r²SCAN+rVV10 structures. For such cells it has no check against measurements."], "members": [{"member": "1", "r²SCAN+rVV10": 310.8, "PBEsol": 225.0, "LDA": 291.9, "HSE06": 197.2}, {"member": "2", "r²SCAN+rVV10": 295.9, "PBEsol": 211.3, "LDA": 278.6, "HSE06": 182.1}, {"member": "3", "note": "It has no value, as its own record explains."}, {"member": "4", "r²SCAN+rVV10": 298.5, "PBEsol": 214.3, "LDA": 281.7, "HSE06": 192.1}], "agreement": {"margin": 1.5, "all methods": {"on_each_member's_sign": {"agree": 3, "disagree": 0}, "on_each_pair's_order": {"agree": 3, "disagree": 0}}, "PBEsol against r²SCAN+rVV10": {"on_each_member's_sign": {"agree": 3, "disagree": 0}, "on_each_pair's_order": {"agree": 3, "disagree": 0}, "mean_difference": -84.9, "mean_absolute_difference_as_percent_of_the_mean_size": 28.1, "mean_absolute_difference_in_changes_between_members_as_percent_of_their_mean_size": 10.7}, "LDA against r²SCAN+rVV10": {"on_each_member's_sign": {"agree": 3, "disagree": 0}, "on_each_pair's_order": {"agree": 3, "disagree": 0}, "mean_difference": -17.7, "mean_absolute_difference_as_percent_of_the_mean_size": 5.9, "mean_absolute_difference_in_changes_between_members_as_percent_of_their_mean_size": 14.1}, "HSE06 against r²SCAN+rVV10": {"on_each_member's_sign": {"agree": 3, "disagree": 0}, "on_each_pair's_order": {"agree": 3, "disagree": 0}, "mean_difference": -111.0, "mean_absolute_difference_as_percent_of_the_mean_size": 36.9, "mean_absolute_difference_in_changes_between_members_as_percent_of_their_mean_size": 49.7}}}]}